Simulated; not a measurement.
{"material": "Fm-3m ZrN(100) on Pm-3m CsPbCl₃(100)", "family": "metals on semiconductors and insulators", "design": {"substrate": "CsPbCl3", "film": "ZrN", "fit": 1}, "method": "One abrupt interface between two stoichiometric slabs in vacuum, at 0 K, with the film strained to the substrate. Indices are on the axes of each space group's standard setting. Each crystal was relaxed beforehand in r²SCAN+rVV10 in VASP. The learned potential PET-MAD ranked its faces and endings, and with D3 chose the arrangement, and but for magnetic metals and some other magnets set the film's thinning and inner displacements and each slab's far face, which DFT holds as they are. r²SCAN+rVV10 in our DFT code (PAW, 480 eV, dipole correction) relaxed up to 6 Å on each side of the interface, and the same atoms of each slab alone, for up to three pairs of endings. The values are those of the pair with the highest work of separation less the cost of its two cuts, which is the potential's less what the bare slabs gain in DFT. Band edges are those of the unstrained bulk crystals in HSE06, plus any spin–orbit shift, lined up by the atoms' potentials in each slab's middle, and followed to the interface along any field there. The spin–orbit shifts of CsPbCl₃ are HSE06's own, on that build. They're how far the whole zone's edges move, against the mean potential, when the coupling is turned on.", "check_against_measurements": {"summary": "The barriers were compared with published measurements on 249 pairs, whatever face was measured and with a pair's two barriers related by its measured gap, and were 0.45 eV off for electrons and 0.53 for holes (root mean square), with the largest misses on wide gaps. Their differences between two substrates under one metal beat predicting none, though for electrons only narrowly without the gaps of over 5 eV, but those between two metals on one substrate didn't: they were 0.44 eV off against 0.38, though 70% of those measured at 0.2 eV or more had the right sign. The works were compared with those of 62 pairs, mostly from liquid drops on ceramics or glass and then raised by 28% (the median by which the solid metals' calculated surface energies exceed their liquids' measured surface tensions), and were 0.76 J/m² too high on average, most of all on nitrides, SiC and diamond, and their differences were worse than predicting none (1.04 against 0.54 J/m²). The dipole is unchecked. Where two metals' barriers were calculated to differ by 0.65 eV or more, the measured difference was typically a third of that, so a ranking of metals is the calculation's, and may not hold in real contacts. The 25 electron barriers that were calculated at 0.6 eV or less, with 1.5 eV or more for holes, were 0.5 eV too low on average. About a fifth of the library was added after this comparison: most of its magnets, ordered alloys and semimetals, every crystal of over 24 atoms, and those with Pr, Nd or a noble gas. Eleven electron barriers with those metals, seven of them Cr's, were then 0.77 eV off, or 0.43 without Cr on BN, which was 2.2 eV too low. Three more were stopped unfinished.", "properties": {"electron barrier": {"bar": "missed, with an error in a change of substrate of 0.63 eV, against a bar of 0.40 and 1.31 for predicting no change", "least_change_taken_as_resolved": "0.65 eV"}, "hole barrier": {"bar": "missed, with an error in a change of substrate of 0.80 eV, against a bar of 0.40 and 1.71 for predicting no change", "least_change_taken_as_resolved": "0.8 eV"}}, "failed": {"a barrier's change between two metals on one substrate": "an error of 0.44 eV, against a bar of 0.40 and 0.38 for predicting no change", "work of separation": "an error in a change of 1.04 J/m², against a bar of 0.45 and 0.54 for predicting no change"}}, "known_limit": "Against measurements of liquid metals on crystals with a gap, this method's works of separation did worse than predicting no change. They are those of ideal, clean faces, and can be many times the measured ones, above all on diamond, SiC and nitrides.", "warnings": ["Nothing tests how far the two crystals would react in time, or whether this interface could be grown. Other faces, endings or oxygen contents can give very different values."], "caution": "Some of these results are doubtful; see the notes after them.", "substrate": {"formula": "CsPbCl3", "space_group": "Pm-3m", "lattice_lengths_A": [5.625, 5.625, 5.625], "face": "(100)", "cells_in_the_ending": 1, "outer_planes_before_relaxing": "PbCl₂, CsCl at 2.8 Å", "on_the_relaxed_bare_face": "each element's outermost atom lies at a depth of 0.0 Å for Pb, 0.3 Å for Cl and 2.7 Å for Cs", "hse06_gap_eV": 1.34, "r2scan_rvv10_gap_without_spin_orbit_coupling_eV": 2.31, "spin_orbit_coupling_included": true, "bare_ionisation_energy_eV": 4.91, "bare_electron_affinity_eV": 3.57}, "film": {"formula": "ZrN", "space_group": "Fm-3m", "lattice_lengths_A": [4.58, 4.58, 4.58], "face": "(100)", "cells_in_the_ending": 1, "outer_planes_before_relaxing": "ZrN, ZrN at 2.3 Å", "on_the_relaxed_bare_face": "each element's outermost atom lies at a depth of 0.0 Å for N and 0.2 Å for Zr", "note": "The lattice lengths are the unstrained crystal's, and the bare levels the strained film's.", "bare_work_function_eV": 2.13}, "fit": "13 cells of ZrN(100) on 4 of CsPbCl₃(100), with [05-1] along [010], in 126.6 Å² and 236 atoms; the film is strained by −3.7% and −3.7% in the plane and +1.2% along its normal", "values": {"electron_barrier_eV": null, "hole_barrier_eV": null, "work_of_separation_J_per_m2": 0.91, "shortest_distance_across_A": 2.59, "interface_dipole_eV": null}, "standard_errors": {"electron_barrier_eV": null, "hole_barrier_eV": null, "interface_dipole_eV": null}, "definitions": {"electron_barrier_eV": "The substrate's conduction edge less the Fermi level.", "hole_barrier_eV": "The Fermi level less the substrate's valence edge.", "work_of_separation_J_per_m2": "The energy to part the interface into two relaxed slabs, with the film still strained.", "shortest_distance_across_A": "The shortest distance between an atom of the substrate and one of the film.", "interface_dipole_eV": "How far joining raises the film's levels against the substrate's, from where a common vacuum level puts them.", "standard_errors": "Rough allowances for tied endings, a field in a slab, charge in r²SCAN's bands or a semimetal's gap on the k-mesh. They aren't statistical, and leave out the method's own error."}, "search": ["the learned potential PET-MAD, with D3's dispersion, relaxed 32 placings of 2 pairs of endings, and has a work of separation of 0.81 J/m² for this one", "CsPbCl₃ ends, before relaxing and in one cell of its face, in PbCl₂, CsCl at 2.8 Å", "ZrN ends, before relaxing and in one cell of its face, in ZrN, ZrN at 2.3 Å"], "other_endings": null, "bonding": "shortest distance across 2.59 Å (Zr–Cl, the film's atom first); contacts within 1.17 times their covalent radii and 0.7 Å of both atoms' shortest: Zr–Cl 6.3 per nm² at 2.59–2.79 Å, Zr–Pb 4.0 per nm² at 3.07–3.22 Å", "structure": {"cell_A": [[11.25, 0.0, 0.0], [0.0, 11.25, 0.0], [0.0, 0.0, 48.0]], "symbols": "Cs Cl Pb Cl Cl Cs Cl Pb Cl Cl Cs Cl Pb Cl Cl Cs Cl Pb Cl Cl Cs Cl Pb Cl Cl Cs Cl Pb Cl Cl Cs Cl Pb Cl Cl Cs Cl Pb Cl Cl Cs Cl Pb Cl Cl Cs Cl Pb Cl Cl Cs Cl Pb Cl Cl Cs Cl Pb Cl Cl Cs Cl Pb Cl Cl Cs Cl Pb Cl Cl Cs Cl Pb Cl Cl Cs Cl Pb Cl Cl Zr N Zr N Zr N Zr N Zr N Zr N Zr N Zr N Zr N Zr N Zr N Zr N Zr N Zr N Zr N Zr N Zr N Zr N Zr N Zr N Zr N Zr N Zr N Zr N Zr N Zr N Zr N Zr N Zr N Zr N Zr N Zr N Zr N Zr N Zr N Zr N Zr N Zr N Zr N Zr N Zr N Zr N Zr N Zr N Zr N Zr N Zr N Zr N Zr N Zr N Zr N Zr N Zr N Zr N Zr N Zr N Zr N Zr N Zr N Zr N Zr N Zr N Zr N Zr N Zr N Zr N Zr N Zr N Zr N Zr N Zr N Zr N Zr N Zr N Zr N Zr N Zr N Zr N", "substrate_atoms": 80, "positions_from_the_learned_potential_A": [[11.24, 11.25, 7.37], [2.78, 2.8, 6.83], [2.8, 2.81, 9.6], [11.24, 2.8, 9.73], [2.79, 0.0, 9.73], [0.0, 0.0, 12.52], [2.81, 2.81, 12.52], [2.81, 2.81, 15.33], [0.0, 2.81, 15.33], [2.81, 0.0, 15.33], [0.0, 0.0, 18.15], [2.81, 2.81, 18.15], [2.81, 2.81, 20.96], [0.0, 2.81, 20.96], [2.81, 0.0, 20.96], [11.24, 11.18, 23.54], [2.83, 2.8, 23.9], [2.85, 2.83, 26.77], [11.0, 1.27, 26.74], [2.85, 11.21, 26.71], [11.24, 5.62, 7.37], [2.78, 8.43, 6.83], [2.8, 8.44, 9.6], [11.24, 8.42, 9.73], [2.79, 5.63, 9.73], [0.0, 5.63, 12.52], [2.81, 8.44, 12.52], [2.81, 8.44, 15.33], [0.0, 8.44, 15.33], [2.81, 5.63, 15.33], [0.0, 5.63, 18.15], [2.81, 8.44, 18.15], [2.81, 8.44, 20.96], [0.0, 8.44, 20.96], [2.81, 5.63, 20.96], [0.05, 5.67, 23.43], [2.76, 8.4, 23.73], [2.83, 8.46, 26.47], [0.1, 8.6, 26.8], [3.21, 5.74, 26.74], [5.62, 11.25, 7.37], [8.4, 2.8, 6.83], [8.43, 2.81, 9.6], [5.62, 2.8, 9.73], [8.42, 0.0, 9.73], [5.63, 0.0, 12.52], [8.44, 2.81, 12.52], [8.44, 2.81, 15.33], [5.63, 2.81, 15.33], [8.44, 0.0, 15.33], [5.63, 0.0, 18.15], [8.44, 2.81, 18.15], [8.44, 2.81, 20.96], [5.63, 2.81, 20.96], [8.44, 0.0, 20.96], [5.49, 0.13, 23.61], [8.56, 2.82, 23.89], [8.66, 3.03, 26.6], [6.4, 4.76, 26.75], [6.86, 0.77, 26.76], [5.62, 5.62, 7.37], [8.4, 8.43, 6.83], [8.43, 8.44, 9.6], [5.62, 8.42, 9.73], [8.42, 5.63, 9.73], [5.63, 5.63, 12.52], [8.44, 8.44, 12.52], [8.44, 8.44, 15.33], [5.63, 8.44, 15.33], [8.44, 5.63, 15.33], [5.63, 5.63, 18.15], [8.44, 8.44, 18.15], [8.44, 8.44, 20.96], [5.63, 8.44, 20.96], [8.44, 5.63, 20.96], [5.65, 5.77, 23.51], [8.5, 8.12, 23.91], [8.38, 8.77, 26.73], [5.58, 8.87, 26.67], [10.43, 5.32, 26.75], [8.3, 5.16, 40.94], [6.13, 4.73, 41.17], [8.73, 3.0, 38.72], [8.3, 5.16, 38.76], [8.3, 5.16, 36.42], [10.46, 5.59, 36.42], [8.73, 3.0, 34.1], [8.3, 5.16, 34.1], [8.29, 5.17, 31.82], [8.73, 3.0, 31.8], [8.73, 3.0, 29.66], [8.3, 5.15, 29.47], [1.37, 6.03, 40.94], [10.46, 5.59, 41.17], [1.8, 3.86, 38.72], [1.37, 6.02, 38.76], [1.37, 6.03, 36.42], [3.54, 6.46, 36.42], [1.81, 3.86, 34.1], [1.37, 6.03, 34.1], [1.37, 6.04, 31.79], [1.81, 3.86, 31.75], [1.79, 3.88, 29.55], [1.35, 6.03, 29.45], [10.03, 7.76, 40.94], [7.86, 7.32, 41.17], [10.46, 5.59, 38.72], [10.03, 7.75, 38.76], [10.03, 7.76, 36.42], [0.94, 8.19, 36.42], [10.46, 5.59, 34.1], [10.03, 7.76, 34.1], [10.03, 7.75, 31.8], [10.46, 5.59, 31.74], [10.45, 5.58, 29.39], [10.03, 7.74, 29.5], [5.7, 6.89, 40.94], [3.54, 6.46, 41.17], [6.13, 4.73, 38.72], [5.7, 6.89, 38.76], [5.7, 6.89, 36.42], [7.86, 7.32, 36.42], [6.13, 4.73, 34.1], [5.7, 6.89, 34.1], [5.69, 6.89, 31.78], [6.13, 4.73, 31.74], [6.14, 4.72, 29.4], [5.7, 6.87, 29.43], [3.1, 8.62, 40.94], [0.94, 8.19, 41.17], [3.54, 6.46, 38.72], [3.1, 8.62, 38.76], [3.1, 8.62, 36.42], [5.27, 9.05, 36.42], [3.54, 6.46, 34.1], [3.1, 8.62, 34.1], [3.1, 8.62, 31.75], [3.53, 6.46, 31.73], [3.53, 6.43, 29.46], [3.1, 8.62, 29.3], [0.51, 10.35, 40.94], [9.6, 9.92, 41.17], [0.94, 8.19, 38.72], [0.51, 10.35, 38.76], [0.51, 10.35, 36.42], [2.67, 10.79, 36.42], [0.94, 8.19, 34.1], [0.51, 10.35, 34.1], [0.52, 10.36, 31.79], [0.94, 8.19, 31.74], [0.9, 8.2, 29.47], [0.51, 10.38, 29.47], [9.16, 0.83, 40.94], [7.0, 0.4, 41.17], [9.59, 9.92, 38.72], [9.16, 0.83, 38.76], [9.16, 0.83, 36.42], [0.08, 1.27, 36.42], [9.6, 9.92, 34.1], [9.16, 0.83, 34.1], [9.16, 0.82, 31.81], [9.59, 9.92, 31.74], [9.61, 9.93, 29.55], [9.16, 0.84, 29.47], [7.43, 9.49, 40.94], [5.27, 9.05, 41.17], [7.86, 7.32, 38.72], [7.43, 9.49, 38.76], [7.43, 9.49, 36.42], [9.6, 9.92, 36.42], [7.86, 7.32, 34.1], [7.43, 9.49, 34.1], [7.42, 9.49, 31.78], [7.86, 7.33, 31.74], [7.86, 7.3, 29.52], [7.43, 9.49, 29.41], [4.83, 11.22, 40.94], [2.67, 10.78, 41.17], [5.27, 9.05, 38.72], [4.84, 11.22, 38.76], [4.84, 11.22, 36.42], [7.0, 0.4, 36.42], [5.27, 9.05, 34.1], [4.84, 11.22, 34.1], [4.84, 11.2, 31.78], [5.27, 9.05, 31.72], [5.28, 9.04, 29.43], [4.85, 11.22, 29.44], [2.24, 1.7, 40.94], [0.08, 1.27, 41.17], [2.67, 10.78, 38.72], [2.24, 1.7, 38.76], [2.24, 1.7, 36.42], [4.4, 2.13, 36.42], [2.67, 10.79, 34.1], [2.24, 1.7, 34.1], [2.24, 1.69, 31.79], [2.68, 10.78, 31.73], [2.68, 10.81, 29.44], [2.24, 1.7, 29.44], [10.89, 3.43, 40.94], [8.73, 3.0, 41.17], [0.07, 1.26, 38.72], [10.89, 3.43, 38.76], [10.89, 3.43, 36.42], [1.81, 3.86, 36.42], [0.08, 1.27, 34.1], [10.89, 3.43, 34.1], [10.9, 3.43, 31.82], [0.07, 1.27, 31.73], [0.06, 1.28, 29.39], [10.88, 3.43, 29.48], [6.57, 2.56, 40.94], [4.4, 2.13, 41.17], [7.0, 0.4, 38.72], [6.57, 2.56, 38.76], [6.57, 2.56, 36.42], [8.73, 3.0, 36.42], [7.0, 0.4, 34.1], [6.57, 2.56, 34.1], [6.56, 2.56, 31.82], [7.0, 0.4, 31.73], [7.01, 0.41, 29.39], [6.58, 2.57, 29.48], [3.97, 4.29, 40.94], [1.81, 3.86, 41.17], [4.4, 2.13, 38.72], [3.97, 4.29, 38.76], [3.97, 4.3, 36.42], [6.13, 4.73, 36.42], [4.4, 2.13, 34.1], [3.97, 4.3, 34.1], [3.98, 4.3, 31.8], [4.4, 2.13, 31.74], [4.43, 2.13, 29.54], [3.98, 4.29, 29.47]], "relaxed_positions_A": [[11.24, 11.25, 7.37], [2.78, 2.8, 6.83], [2.8, 2.81, 9.6], [11.24, 2.8, 9.73], [2.79, 0.0, 9.73], [0.0, 0.0, 12.52], [2.81, 2.81, 12.52], [2.81, 2.81, 15.33], [0.0, 2.81, 15.33], [2.81, 0.0, 15.33], [0.0, 0.0, 18.15], [2.81, 2.81, 18.15], [2.81, 2.81, 20.96], [0.0, 2.81, 20.96], [2.81, 0.0, 20.96], [11.22, 11.14, 23.59], [2.83, 2.82, 23.86], [2.94, 2.89, 26.86], [10.85, 1.11, 26.73], [2.73, 11.22, 26.7], [11.24, 5.62, 7.37], [2.78, 8.43, 6.83], [2.8, 8.44, 9.6], [11.24, 8.42, 9.73], [2.79, 5.63, 9.73], [0.0, 5.63, 12.52], [2.81, 8.44, 12.52], [2.81, 8.44, 15.33], [0.0, 8.44, 15.33], [2.81, 5.63, 15.33], [0.0, 5.63, 18.15], [2.81, 8.44, 18.15], [2.81, 8.44, 20.96], [0.0, 8.44, 20.96], [2.81, 5.63, 20.96], [0.01, 5.63, 23.44], [2.75, 8.47, 23.72], [2.78, 8.47, 26.48], [0.05, 8.65, 26.84], [3.42, 5.81, 26.72], [5.62, 11.25, 7.37], [8.4, 2.8, 6.83], [8.43, 2.81, 9.6], [5.62, 2.8, 9.73], [8.42, 0.0, 9.73], [5.63, 0.0, 12.52], [8.44, 2.81, 12.52], [8.44, 2.81, 15.33], [5.63, 2.81, 15.33], [8.44, 0.0, 15.33], [5.63, 0.0, 18.15], [8.44, 2.81, 18.15], [8.44, 2.81, 20.96], [5.63, 2.81, 20.96], [8.44, 0.0, 20.96], [5.42, 0.14, 23.7], [8.48, 2.83, 23.75], [8.7, 3.04, 26.56], [6.53, 4.84, 26.74], [6.77, 0.94, 26.73], [5.62, 5.62, 7.37], [8.4, 8.43, 6.83], [8.43, 8.44, 9.6], [5.62, 8.42, 9.73], [8.42, 5.63, 9.73], [5.63, 5.63, 12.52], [8.44, 8.44, 12.52], [8.44, 8.44, 15.33], [5.63, 8.44, 15.33], [8.44, 5.63, 15.33], [5.63, 5.63, 18.15], [8.44, 8.44, 18.15], [8.44, 8.44, 20.96], [5.63, 8.44, 20.96], [8.44, 5.63, 20.96], [5.63, 5.71, 23.55], [8.46, 8.16, 23.84], [8.33, 8.8, 26.78], [5.5, 9.04, 26.66], [10.48, 5.35, 26.74], [8.3, 5.16, 40.92], [6.14, 4.73, 41.16], [8.73, 3.0, 38.7], [8.3, 5.16, 38.74], [8.3, 5.16, 36.4], [10.47, 5.6, 36.4], [8.74, 3.0, 34.08], [8.3, 5.16, 34.08], [8.3, 5.17, 31.8], [8.74, 3.0, 31.79], [8.74, 3.0, 29.64], [8.31, 5.16, 29.49], [1.38, 6.03, 40.92], [10.47, 5.59, 41.16], [1.81, 3.86, 38.7], [1.38, 6.03, 38.74], [1.38, 6.03, 36.4], [3.54, 6.46, 36.4], [1.81, 3.86, 34.08], [1.38, 6.03, 34.08], [1.38, 6.03, 31.79], [1.83, 3.86, 31.74], [1.77, 3.88, 29.52], [1.36, 6.03, 29.48], [10.03, 7.76, 40.92], [7.87, 7.32, 41.16], [10.47, 5.59, 38.7], [10.03, 7.76, 38.74], [10.04, 7.76, 36.4], [0.95, 8.19, 36.4], [10.47, 5.6, 34.08], [10.04, 7.76, 34.08], [10.03, 7.75, 31.78], [10.47, 5.59, 31.67], [10.46, 5.59, 29.32], [10.03, 7.73, 29.52], [5.71, 6.89, 40.92], [3.54, 6.46, 41.16], [6.14, 4.73, 38.7], [5.71, 6.89, 38.74], [5.71, 6.89, 36.4], [7.87, 7.33, 36.4], [6.14, 4.73, 34.08], [5.71, 6.89, 34.08], [5.7, 6.89, 31.79], [6.14, 4.73, 31.66], [6.15, 4.72, 29.32], [5.7, 6.87, 29.48], [3.11, 8.62, 40.92], [0.95, 8.19, 41.16], [3.54, 6.46, 38.7], [3.11, 8.62, 38.74], [3.11, 8.62, 36.4], [5.28, 9.06, 36.4], [3.54, 6.46, 34.08], [3.11, 8.62, 34.08], [3.11, 8.62, 31.7], [3.54, 6.46, 31.69], [3.54, 6.43, 29.42], [3.11, 8.63, 29.24], [0.51, 10.35, 40.92], [9.6, 9.92, 41.16], [0.95, 8.19, 38.7], [0.51, 10.35, 38.74], [0.52, 10.35, 36.4], [2.68, 10.79, 36.4], [0.95, 8.19, 34.08], [0.52, 10.35, 34.08], [0.53, 10.37, 31.79], [0.95, 8.2, 31.7], [0.91, 8.2, 29.46], [0.53, 10.39, 29.51], [9.17, 0.83, 40.92], [7.01, 0.4, 41.16], [9.6, 9.92, 38.7], [9.17, 0.83, 38.74], [9.17, 0.84, 36.4], [0.08, 1.27, 36.4], [9.6, 9.92, 34.08], [9.17, 0.84, 34.08], [9.17, 0.83, 31.8], [9.6, 9.91, 31.7], [9.63, 9.94, 29.49], [9.17, 0.83, 29.51], [7.44, 9.49, 40.92], [5.28, 9.06, 41.16], [7.87, 7.32, 38.7], [7.44, 9.49, 38.74], [7.44, 9.49, 36.4], [9.6, 9.92, 36.4], [7.87, 7.33, 34.08], [7.44, 9.49, 34.08], [7.43, 9.49, 31.74], [7.87, 7.34, 31.71], [7.88, 7.29, 29.47], [7.44, 9.5, 29.4], [4.84, 11.22, 40.92], [2.68, 10.79, 41.16], [5.27, 9.05, 38.7], [4.84, 11.22, 38.74], [4.84, 11.22, 36.4], [7.01, 0.4, 36.4], [5.28, 9.06, 34.08], [4.84, 11.22, 34.08], [4.85, 11.21, 31.79], [5.28, 9.05, 31.68], [5.29, 9.05, 29.4], [4.87, 11.21, 29.49], [2.24, 1.7, 40.92], [0.08, 1.27, 41.16], [2.68, 10.79, 38.7], [2.25, 1.7, 38.74], [2.25, 1.7, 36.4], [4.41, 2.13, 36.4], [2.68, 10.79, 34.08], [2.25, 1.7, 34.08], [2.24, 1.7, 31.76], [2.69, 10.79, 31.69], [2.68, 10.81, 29.42], [2.24, 1.7, 29.44], [10.9, 3.43, 40.92], [8.74, 3.0, 41.16], [0.08, 1.27, 38.7], [10.9, 3.43, 38.74], [10.9, 3.43, 36.4], [1.81, 3.86, 36.4], [0.08, 1.27, 34.08], [10.9, 3.43, 34.08], [10.91, 3.43, 31.8], [0.08, 1.27, 31.66], [0.08, 1.29, 29.29], [10.9, 3.43, 29.5], [6.57, 2.57, 40.92], [4.41, 2.13, 41.16], [7.0, 0.4, 38.7], [6.57, 2.56, 38.74], [6.57, 2.57, 36.4], [8.74, 3.0, 36.4], [7.01, 0.4, 34.08], [6.57, 2.57, 34.08], [6.57, 2.56, 31.8], [7.01, 0.4, 31.65], [7.03, 0.41, 29.29], [6.58, 2.57, 29.5], [3.98, 4.3, 40.92], [1.81, 3.86, 41.16], [4.41, 2.13, 38.7], [3.98, 4.29, 38.74], [3.98, 4.3, 36.4], [6.14, 4.73, 36.4], [4.41, 2.13, 34.08], [3.98, 4.3, 34.08], [3.98, 4.3, 31.77], [4.4, 2.13, 31.71], [4.46, 2.13, 29.49], [3.99, 4.29, 29.46]], "largest_force_eV_per_A": 0.038}, "notes_on_the_results": {"warnings": ["The slab of CsPbCl₃ carries a field. The values are less sure for that.", "The joined cell has rearranged, moving an atom of Cl in CsPbCl₃ by 2.2 Å, and another search could end elsewhere.", "The crystals have begun to react or mix, and the values include that. These atoms have lost at least half of their shortest bonds to their own crystal, and are bonded to the other: 4 Cl of CsPbCl₃ (from Pb to Zr).", "The comparison with measurements had no search of the whole zone, and took every spin–orbit shift from r²SCAN, so it doesn't test how the edges of CsPbCl₃ are found here."], "why_null": "Values of electron_barrier_eV, hole_barrier_eV, interface_dipole_eV and other_endings that aren't known to be sound are left out."}, "run_times": ["structure search with the learned potential PET-MAD and D3 (236 atoms): 386 s on 16 vCPUs (AMD EPYC).", "r²SCAN+rVV10 potentials and edges of a bulk crystal in our DFT code (5 atoms): 5 s on 16 vCPUs (AMD EPYC).", "HSE06 band edges of a bulk crystal in our DFT code (5 atoms): 9 s on 16 vCPUs (AMD EPYC).", "r²SCAN+rVV10 relaxation of a slab in our DFT code, 5 runs (80 to 236 atoms): 87 to 1,753 s each on 16 vCPUs (Intel Xeon).", "r²SCAN+rVV10 single point of a slab in our DFT code, 2 runs (236 atoms): 411 to 725 s each on 60 vCPUs (AMD EPYC, Intel Xeon).", "r²SCAN+rVV10 single point of a slab in our DFT code, 3 runs (80 to 156 atoms): 167 to 307 s each on 16 vCPUs (Intel Xeon).", "HSE06 band edges of CsPbCl₃, at listed points and over the zone, in our DFT code (5 atoms): 10 s on 16 vCPUs (AMD EPYC).", "HSE06 band edges of CsPbCl₃ over the zone, without and with spin–orbit coupling, each started from r²SCAN, in our DFT code (5 atoms): 109 s on 16 vCPUs (Intel Xeon)."]}